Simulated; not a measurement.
{"series": "The cleavage of diamond-cubic crystals on (1 1 1), with Sn on their sites, 1 in 4 cells", "what_changes": "the crystal", "about": "These values are gathered from the members' own records, and the series may have further members that aren't given here. A pair of members is compared in the methods that have both. The methods disagree on it if two put it in opposite orders, each by more than any stated margin, and it's otherwise too close to tell if one is within that margin. Signs are counted likewise. A percentage is null where the mean size is within the margin. Agreement between methods doesn't show that they're right.", "quantities": [{"quantity": "the change in the relaxed work of separation, in eV for each guest", "methods_and_checks": ["The work of separation is the energy to part the crystal at a cut, per unit area, and so is the sum of the two new faces' energies. The rigid one moves the two sides apart with no atom relaxed, and the traction is its slope with the opening. The relaxed work's change for each guest is the guest's energy on the new face less that in the crystal, which is the segregation energy in Rice and Wang's theory of embrittlement. A negative one weakens the crystal. The number of guests is fixed, as in a fast fracture, and every cell is neutral. r²SCAN relaxed a member in VASP 6.6.1 (a patched build), and any other functional is a single point on its structures, strained to its own lattice but for HSE06 and r²SCAN+rVV10. Values of this sort haven't been checked against measurements."], "members": [{"member": "Si", "note": "The clean slab's relaxation reaches its held middle, whose bonds changed by up to 4.2% and whose forces reach 0.6 eV/Å. So a thicker slab may give a lower work. ", "r2SCAN": -0.78, "PBEsol": -0.71, "r2SCAN+rVV10": -0.75, "HSE06": -0.77}, {"member": "Ge"}]}, {"quantity": "the change in the peak of the rigid traction, in per cent", "methods_and_checks": ["The work of separation is the energy to part the crystal at a cut, per unit area, and so is the sum of the two new faces' energies. The rigid one moves the two sides apart with no atom relaxed, and the traction is its slope with the opening. The relaxed work's change for each guest is the guest's energy on the new face less that in the crystal, which is the segregation energy in Rice and Wang's theory of embrittlement. A negative one weakens the crystal. The number of guests is fixed, as in a fast fracture, and every cell is neutral. r²SCAN relaxed a member in VASP 6.6.1 (a patched build), and any other functional is a single point on its structures, strained to its own lattice but for HSE06 and r²SCAN+rVV10. Values of this sort haven't been checked against measurements."], "members": [{"member": "Si", "note": "The clean slab's relaxation reaches its held middle, whose bonds changed by up to 4.2% and whose forces reach 0.6 eV/Å. So a thicker slab may give a lower work. ", "r2SCAN": -4.4, "PBEsol": -4.4, "r2SCAN+rVV10": -4.1}, {"member": "Ge", "r2SCAN": -2.8, "PBEsol": -2.7, "r2SCAN+rVV10": -1.5}], "agreement": {"margin": 1.0, "all methods": {"on_each_member's_sign": {"agree": 2, "disagree": 0}, "on_each_pair's_order": {"agree": 1, "disagree": 0}}, "PBEsol against r2SCAN": {"on_each_member's_sign": {"agree": 2, "disagree": 0}, "on_each_pair's_order": {"agree": 1, "disagree": 0}, "mean_difference": 0.05, "mean_absolute_difference_as_percent_of_the_mean_size": 1.4, "mean_absolute_difference_in_changes_between_members_as_percent_of_their_mean_size": 6.2}, "r2SCAN+rVV10 against r2SCAN": {"on_each_member's_sign": {"agree": 2, "disagree": 0}, "on_each_pair's_order": {"agree": 1, "disagree": 0}, "mean_difference": 0.8, "mean_absolute_difference_as_percent_of_the_mean_size": 22.2, "mean_absolute_difference_in_changes_between_members_as_percent_of_their_mean_size": 62.5}}}]}